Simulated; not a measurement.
{"formula": "Ta5Mn4P4", "space_group": "I4/m", "property": "orbital make-up of the electronic states", "method": {"name": "r²SCAN, with Löwdin's projections of the states", "program": "our DFT code", "known_error": "In our tests on 61 crystals, our DFT code and VASP agreed within 0.05 eV on a centre and 1 point on a share nine times in ten, but another choice of orbitals often changes a share by 10 to 60% of itself, and typically moves a centre by 0.1 eV, or by 0.3 for an early metal's d and 0.7 for a metal's p."}, "notes": ["Our DFT code projects the states on free atoms' orbitals, made orthogonal by Löwdin's method, and our own script averages over energy, so counts and shares are approximate.", "A shell's centre is the mean energy of the middle 80% of its filled states, over all its element's atoms, and its marks are the means around their 10% and 90% points. Its count includes its share of the bonds, so a formally empty shell has one too.", "Energies are from the Fermi level, and states are counted down to −12 eV, or −17 for Ta 5d and P 3p. A shell may have gaps between its marks, so its centre is a mean and needn't be a level. Weight in a distant band can pull a mark far out, and the centre too.", "Densities of states are of both spins, and are converged to about 5%, except beside narrow peaks and in dips. Those at the Fermi level are averaged over about 0.1 eV, so beside a steep edge they take in its tail.", "The rest of the states lies in shells that aren't named, such as most elements' outer s, or in no orbital, as between the atoms. Most metals' empty p shells aren't projected on, so their neighbours' counts and shares take in part of that weight.", "These states are calculated without spin–orbit coupling, which would split Ta 5d.", "The remaining notes are on the crystal's structure and ground state.", "r²SCAN can give a metal moments that are too large, or that the real one lacks, and can choose the wrong order."], "caution": "The crystal's structure or ground state is in some doubt; see the notes after the results.", "structure": {"cell": {"a": 10.02, "c": 3.511}, "sites": [["Ta", "2a", 0, 0, 0], ["Ta", "8h", 0.301, 0.3709, 0], ["Mn", "8h", 0.1029, 0.5802, 0], ["P", "8h", 0.0575, 0.2524, 0]], "relaxed_in": "r²SCAN", "starting_structure": "a guess, made by putting other elements into another crystal's structure, and relaxing or resizing it with learned potentials"}, "values": {"filled_shells": {"Ta 5d": {"electrons_per_atom": 4.2, "centre_eV": -3.39, "lower_mark_eV": -8.0, "upper_mark_eV": -0.9}, "Mn 3d": {"electrons_per_atom": 5.9, "centre_eV": -2.55, "lower_mark_eV": -5.2, "upper_mark_eV": -0.7}, "P 3p": {"electrons_per_atom": 3.6, "centre_eV": -5.89, "lower_mark_eV": -7.8, "upper_mark_eV": -3.2}}, "states_at_the_fermi_level_per_eV_per_atom": 0.49, "mean_states_per_eV_per_atom_in_ranges_from_the_fermi_level": {"−1.5 to 0 eV": 0.52, "−0.3 to 0 eV": 0.47, "0 to 0.3 eV": 0.52, "0 to 1.5 eV": 0.71}, "shares_at_the_fermi_level_percent": {"Mn 3d": 48, "Ta 5d": 40, "P 3p": 5, "the rest": 7}, "states_at_the_fermi_level_per_eV_per_atom_of_its_element": {"Ta 5d": 0.51, "Mn 3d": 0.77, "P 3p": 0.074}}, "ground_state": {"method": "r²SCAN", "program": "our DFT code", "energy_above_hull_meV_per_atom": 21, "magnetic_order": "antiferromagnetic"}, "notes_on_the_results": {"notes": ["Within 1.5 eV of the Fermi level the density of states, per eV and atom and averaged over about 0.1 eV, is highest (0.98) at +1.45 eV. Within 1.5 eV of the Fermi level it is lowest (0.44) at −0.10 eV.", "The remaining notes are on the crystal's structure and ground state.", "In its magnetic order, a distortion strains the crystal by up to 0.5% and shifts atoms by up to 0.03 Å, which is averaged out in the structure that is given."]}, "run_times": {"this_property": ["Our DFT code, r²SCAN single point with density of states (26 atoms, 300 k-points, 1,805-point k-mesh for the density of states, spin-polarised): 8.7 min on 16 vCPUs (AMD EPYC)."]}}